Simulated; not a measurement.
{"formula": "Pa2O5", "space_group": "C2/c", "property": "effective masses", "method": {"name": "r²SCAN without spin–orbit coupling or phonons, as the bare bands' conductivity masses, averaged over each edge's carriers at 300 K", "program": "The DFT code and BoltzTraP2 26.3.1", "known_error": "We have no test on f bands, whose masses depend strongly on the functional."}, "notes": ["A carrier's mass is the harmonic mean over directions.", "The distance to the next band is the least at one k-point, among the states within 0.1 eV of the edge.", "Values are capped at 50 mₑ. A heavier mass is only rough, and the interpolation's noise can make it far too light.", "In reality an actinide's 5f bands are much changed by spin–orbit coupling and by correlation, which are left out, so the figures for any edge that is made of them are only a rough guide.", "Coordinates of k are in the reciprocal axes of the conventional cell.", "The remaining notes are on the crystal's structure and ground state.", "Few compounds of Pa have been made, so a missing competing phase is likelier than usual.", "Where empty 5f levels set the gap, that in r²SCAN can be far narrower than a hybrid functional's, and we haven't tested it against measurement.", "With spin–orbit coupling a gap in r²SCAN is usually too narrow, so it needn't be nearer the real one than the gap without."], "caution": "Some of these results are doubtful; see the notes after them.", "values": {"electron_mass_mₑ": 3.0, "electron_masses_by_direction_mₑ": {"along b": 2.0, "along c": 2.0, "normal to the bc plane": "over 50"}, "electron_density_of_states_mass_mₑ": 9.1, "effective_density_of_conduction_states_at_300_K_per_cm3": 6.9e+20, "conduction_bottom_at": "zone-boundary point k = (0.5, 0.5, 0)", "distance_to_the_next_conduction_band_eV": 0.0, "hole_mass_mₑ": 0.83, "hole_masses_by_direction_mₑ": {"normal to the bc plane": 0.4, "along b": 1.6, "along c": 2.1}, "hole_density_of_states_mass_mₑ": 1.1, "effective_density_of_valence_states_at_300_K_per_cm3": 2.8e+19, "valence_top_at": "Γ", "distance_to_the_next_valence_band_eV": 0.41}, "structure": {"cell": {"a": 9.297, "b": 6.839, "c": 8.038, "beta": 115.24}, "sites": [["Pa", "4a", 0, 0, 0], ["Pa", "4e", 0, 0.4665, 0.25], ["O", "4e", 0, 0.1184, 0.25], ["O", "8f", 0.0085, 0.3069, 0.9591], ["O", "8f", 0.2392, 0.4735, 0.3643]], "relaxed_in": "r²SCAN", "starting_structure": "a guess, made by putting other elements into another crystal's structure, and relaxing or resizing it with learned potentials"}, "ground_state": {"method": "r²SCAN", "program": "dft", "energy_above_hull_meV_per_atom": 46, "magnetic_order": "none"}, "notes_on_the_results": {"notes": ["Electrons, whose edge lies at the zone-boundary point k = (0.5, 0.5, 0): 1.97 mₑ along b, 2.02 along c and 140 normal to the bc plane, with a harmonic mean of 2.98. Their density-of-states mass, with all bands and valleys, is 9.08 mₑ. At the edge's own wavevector, the next band lies 0.02 eV higher. Among the states within 0.1 eV of the edge, that vertical distance falls to zero.", "A check of the slopes at some points suggests that the interpolation makes the electrons about 9% too light.", "The remaining notes are on the crystal's structure and ground state.", "The crystal lies 46 meV per atom above another structure of this formula, one from our own calculations in space group R-3m."]}, "run_times": {"this_property": ["r²SCAN single point with band energies, 5 runs (14 atoms, 45 k-points): from 8 s (bands at 72 k-points) to 15 s (bands at 320 k-points) on 16 vCPUs (AMD EPYC), summing to 58 s.", "r²SCAN single point with band energies (14 atoms, 45 k-points, bands at 1 k-point): 9 s on 4 vCPUs (AMD EPYC).", "BoltzTraP2, band interpolation and Boltzmann transport (14 atoms, 11 bands, 579 irreducible k-points): 8 s on 4 vCPUs (AMD EPYC).", "Together these used 17 vCPU-minutes."]}}